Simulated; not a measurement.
{"formula": "FrTlF3", "space_group": "Fm-3m", "property": "effective masses", "method": {"name": "r²SCAN without spin–orbit coupling or phonons, as the bare bands' conductivity masses, averaged over each edge's carriers at 300 K", "program": "The DFT code and BoltzTraP2 26.3.1", "known_error": "In our tests against HSE06 with spin–orbit coupling, r²SCAN's mean masses were 8% off for the electrons of 12 semiconductors and 13% off for the holes of nine, which were mostly too light."}, "notes": ["The distance to the next band is the least at one k-point, among the states within 0.1 eV of the edge.", "Spin–orbit coupling on its heavy atoms can change the masses markedly.", "The remaining notes are on the crystal's structure and ground state.", "Nearly all the compounds of Fr from which the hull is built are copies of like elements' compounds, so a missing competing phase is likelier than usual.", "The gap of a halide in r²SCAN is typically 25 to 35% too narrow, by our tests."], "values": {"electron_mass_mₑ": 0.75, "electron_density_of_states_mass_mₑ": 1.8, "effective_density_of_conduction_states_at_300_K_per_cm3": 6.2e+19, "conduction_bottom_at": "L", "distance_to_the_next_conduction_band_eV": 3.26, "hole_mass_mₑ": 1.0, "hole_density_of_states_mass_mₑ": 3.4, "effective_density_of_valence_states_at_300_K_per_cm3": 1.6e+20, "valence_top_at": "X", "distance_to_the_next_valence_band_eV": 1.81}, "structure": {"cell": {"a": 9.632}, "sites": [["Fr", "8c", 0.25, 0.25, 0.25], ["Tl", "4a", 0, 0, 0], ["Tl", "4b", 0.5, 0.5, 0.5], ["F", "24e", 0.2259, 0, 0]], "relaxed_in": "r²SCAN", "starting_structure": "a guess, made by putting other elements into another crystal's structure, with its cell estimated from like compounds, by learned potentials and a fit to DFT's volumes"}, "ground_state": {"method": "r²SCAN", "program": "dft", "energy_above_hull_meV_per_atom": 0, "magnetic_order": "none"}, "run_times": {"this_property": ["r²SCAN single point with band energies, 3 runs (10 atoms, 4×4×4 k-mesh): from 15 s (bands at 16 k-points) to 38 s (bands at 88 k-points) on 4 vCPUs (Intel Xeon), summing to 80 s.", "r²SCAN single point with band energies, 3 runs (10 atoms, 4×4×4 k-mesh): from 7 s (bands at 185 k-points) to 19 s (bands at 320 k-points) on 16 vCPUs, summing to 38 s.", "BoltzTraP2, band interpolation and Boltzmann transport (10 atoms, 2 bands, 338 irreducible k-points): 11 s on 4 vCPUs (AMD EPYC).", "Together these used 16 vCPU-minutes."]}}